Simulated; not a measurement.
{"property": "cleavage with guests", "host": "AlN", "host_structure": "wurtzite", "plane": "(1 0 -1 0)", "guest": "Si on N sites", "coverage": "1.62 per nm², which is 1 in 4 of the plane's own cells", "series": ["The cleavage of wurtzite AlN on (1 0 -1 0), with guests on N sites, 1 in 4 cells", "The cleavage of wurtzite AlN on (1 0 -1 0), with Si on N sites"], "definition": "The guests lie in an ordered sheet at the cut. The work of separation is the energy to part the crystal at a cut, per unit area, and so is the sum of the two new faces' energies. The rigid one moves the two sides apart with no atom relaxed, and the traction is its slope with the opening. The relaxed work's change for each guest is the guest's energy on the new face less that in the crystal, which is the segregation energy in Rice and Wang's theory of embrittlement. A negative one weakens the crystal. The number of guests is fixed, as in a fast fracture, and every cell is neutral. The relaxed work takes them from their lowest form in the crystal to their lowest on a face, and the rigid one parts the crystal as it has relaxed around them. The rigid values are those of one cut. The cut one layer further along, or one that leaves the guests on the other half, can be weaker. Other defects of the same atoms in the crystal, such as an interstitial guest beside a vacancy, weren't searched, and may be lower. The z axis is the plane's normal, so a slab's upper face is (1 0 -1 0).", "method": "r²SCAN in VASP 6.6.1 (a patched build), on 64 sites that are 10.8 Å thick, in a cell of 7.96 × 7.96 Å at 77°, with about 12.5 Å of vacuum once they're apart. The learned potential PET-MAD ranked the plane's cuts, of which r²SCAN's lowest was taken, and searched the clean faces for a reconstruction in this cell. It then relaxed the guest from the faces' outermost N sites, and from each sort of N site in the crystal, in 87 relaxations. r²SCAN relaxed the lowest forms, and every value and structure here is DFT's. In the crystal the plane's lattice and the cell's lean were held, and its height relaxed on the coarser mesh, so the traction at no opening isn't quite zero. Moments were tried with the guest in the crystal and on a face. Proposed forms in which a layer peels off were left out, since in a metastable crystal they begin another phase. So were clean faces on which the search's heat or hard shakes had put an atom on another element's site, or sunk one metal below another, which takes diffusion. The slab's middle, with 16 of its atoms, was held as in the crystal. The rest was relaxed on 8 k-points, and the energy is on 25 k-points, with Gaussian smearing of 0.1 eV and, where its faces differ, a dipole correction. A relaxation had that only if the slab has a gap and its two vacuum levels differ by over 1 eV. The closed cell has the same points in the plane, and its cut was opened by lengthening its third vector, with fewer points along that as it opens. All values are from plane waves to 600 eV and the PAW datasets Al, N_GW_new and Si. Stresses were corrected for the basis's Pulay stress. Moments, parallel on each face, were tried on the atoms that lose bonds, in the rigid cut and in any low slab with a gap under 0.6 eV. A magnetic state is given if it's over 4 meV lower, so where moments are just setting in, a traction can be too high by a few per cent of the peak. PBEsol and r²SCAN+rVV10 repeated the key energies, and the traction at r²SCAN's peak, as single points on its structures, strained to their own lattices, but for r²SCAN+rVV10, which is on r²SCAN's. HSE06 repeated the relaxed work on the unstrained structures and 4 k-points, with r²SCAN's change to the finer mesh added. The other functionals had the starting moments of r²SCAN's magnetic states, and tried no others. Bader's charges are from critic2. Neighbours are listed out to 2.30 Å, or to 1.22 times the nearest one's distance if that is more, and gaps are those on the k-mesh. There is no spin–orbit coupling, zero-point motion or temperature.", "known_errors": "Values of this sort haven't been checked against measurements. In a few tests, a finer k-mesh, a thicker slab or single points in a second code, our DFT code, moved a guest's change in the relaxed work by about 0.01 eV, or under 1% of its cell's work. A harder search of 9 random cases moved none by over 0.01 eV. Those forms are included, but a face, or a guest on a site, may have a lower one too. The changes in the rigid work and the traction depend far more on the guest's form, and on how it lies to the cut: with N in AlN, two equally low forms give the first as 0.0 and −1.0 eV. ", "doubts": ["Some of these results are doubtful; see the notes after them."], "change_in_the_relaxed_work_eV_per_guest": {"r2SCAN": -5.11, "PBEsol": -4.76, "r2SCAN+rVV10": -5.15, "HSE06": -4.98}, "agreement_on_that_change": "The methods agree on the sign. They span 0.39 eV, or 8% of their mean size.", "change_in_the_relaxed_work_percent": {"r2SCAN": -27.4, "PBEsol": -26.2, "r2SCAN+rVV10": -25.5, "HSE06": -27.6}, "change_in_the_rigid_work_eV_per_guest": {"r2SCAN": -3.23, "PBEsol": -2.98, "r2SCAN+rVV10": -3.25}, "change_in_the_peak_traction_percent": {"r2SCAN": -10.6, "PBEsol": -10.5, "r2SCAN+rVV10": -10.5}, "agreement_on_the_traction's_change": "The methods agree on the sign. They span 0.1 percentage points, or 1% of their mean size.", "relaxed_work_of_separation_J_per_m2": {"with_guests": {"r2SCAN": 3.52, "PBEsol": 3.46, "r2SCAN+rVV10": 3.9, "HSE06": 3.38}, "clean": {"r2SCAN": 4.84, "PBEsol": 4.69, "r2SCAN+rVV10": 5.24, "HSE06": 4.67}}, "peak_traction_GPa": {"with_guests": {"r2SCAN": 39.8, "PBEsol": 37.7, "r2SCAN+rVV10": 40.6}, "clean": {"r2SCAN": 44.5, "PBEsol": 42.1, "r2SCAN+rVV10": 45.3}}, "cut": {"bonds_broken_in_the_cell": "8 Al–N of 1.89 Å", "outermost_atoms": "4 Al + 4 N on both faces", "gap_between_its_atomic_planes_ang": 1.79}, "perfect_crystal_r2SCAN": {"space_group": "P6_3mc (186)", "conventional_cell_to_which_the_indices_refer": {"a_ang": 3.105, "c_ang": 4.975, "gamma": 120.0}, "gap_eV": 4.93, "atoms": [{"element": "Al", "neighbours_ang": "3 N at 1.887, 1 N at 1.899", "bader_charge_e": 2.41}, {"element": "N", "neighbours_ang": "3 Al at 1.887, 1 Al at 1.899", "bader_charge_e": -2.41}]}, "guest_in_the_crystal_r2SCAN": {"distance_from_the_cut's_middle_ang": 0.86, "neighbours_ang": "1 Al at 2.226, 3 Al at 2.267", "bader_charge_e": -2.15, "moment_muB": 0.23, "expansion_along_the_normal_ang": 0.17, "gap_eV": 0.81, "starts_on_the_coarser_mesh": [{"start": "one of the search's", "energy_eV": 0.28, "distance_from_the_cut's_middle_ang": 0.86, "neighbours_ang": "1 Al at 2.225, 3 Al at 2.264"}, {"start": "a trial of moments on every atom", "ended": "as the one given"}, {"start": "a shake of the best", "energy_eV": 0.0}], "structure": {"cell_ang": [[6.21, -4.975, 0.0], [6.21, 4.975, 0.0], [0.0, 0.0, 10.928]], "atoms_ang": ["Al 0.000 -0.132 1.239", "N 0.000 -2.010 1.009", "Al 1.595 -2.512 1.860", "N 1.595 -4.384 1.841", "Al 1.579 0.005 3.706", "N 1.562 -1.896 3.657", "Al 3.113 -2.487 4.555", "N 3.073 -4.381 4.556", "Al 3.147 -0.003 6.319", "N 3.113 -1.896 6.352", "Al 4.655 -2.469 7.298", "N 4.599 -4.382 7.205", "Al 4.660 0.128 9.078", "N 4.616 -1.752 9.060", "Al 6.210 -2.055 10.030", "Al 3.075 -0.001 0.913", "N 3.114 -1.906 0.901", "Al 4.680 -2.469 1.829", "N 4.624 -4.384 1.934", "Al 4.660 -0.005 3.630", "N 4.660 -1.902 3.646", "Al 6.210 -2.489 4.560", "N 6.210 -4.391 4.576", "Al 6.210 -0.013 6.345", "N 6.210 -1.913 6.370", "Al 7.764 -2.469 7.298", "N 7.821 -4.382 7.205", "Al 7.759 0.128 9.078", "N 7.803 -1.752 9.060", "Al 9.251 -2.488 10.019", "N 9.302 -4.380 10.018", "Al 6.210 0.123 0.958", "N 6.210 -1.750 0.978", "Al 7.739 -2.469 1.829", "N 7.795 -4.384 1.934", "Al 7.759 -0.005 3.630", "N 7.760 -1.902 3.646", "Al 9.307 -2.487 4.555", "N 9.347 -4.381 4.556", "Al 9.273 -0.003 6.319", "N 9.306 -1.896 6.352", "Al 10.862 -2.508 7.231", "N 10.882 -4.382 7.246", "Al 10.659 -0.151 8.905", "N 10.808 -2.007 9.053", "Al 12.419 -2.366 10.037", "N 12.419 -4.343 10.036", "Al 9.345 -0.001 0.913", "N 9.305 -1.906 0.901", "Al 10.824 -2.512 1.860", "N 10.825 -4.384 1.841", "Al 10.840 0.005 3.706", "N 10.858 -1.896 3.657", "Al 12.419 -2.484 4.550", "N 12.419 -4.389 4.543", "Al 12.419 0.013 6.377", "N 12.419 -1.890 6.360", "Al 13.977 -2.508 7.231", "N 13.957 -4.382 7.246", "Al 14.180 -0.151 8.905", "N 14.031 -2.007 9.053", "Al 15.588 -2.488 10.019", "N 15.537 -4.380 10.018", "Si 6.210 -4.315 10.086"]}}, "guest_on_a_face_r2SCAN": {"face": "upper", "height_over_the_host's_outermost_atom_ang": 1.14, "neighbours_ang": "1 Al at 2.390, 2 Al at 2.573", "bader_charge_e": -1.82, "moment_muB": 0.22, "slab_gap_eV": 1.23, "ionisation_energy_of_the_highest_filled_level_which_may_be_a_surface_state_eV": {"upper_face": 5.12, "lower_face": 4.54}, "moment_muB_per_cell": 1.0, "starts_on_the_coarser_mesh": [{"start": "one of the search's", "energy_eV": 0.31, "face": "upper", "height_over_the_host's_outermost_atom_ang": 1.14, "neighbours_ang": "1 Al at 2.383, 2 Al at 2.563"}, {"start": "one of the search's", "energy_eV": 0.31, "face": "upper", "height_over_the_host's_outermost_atom_ang": 1.14, "neighbours_ang": "1 Al at 2.383, 2 Al at 2.561"}, {"start": "a trial of moments", "ended": "as the one given"}, {"start": "a trial of moments", "energy_eV": 0.0}, {"start": "a shake of the best", "energy_eV": 0.0}], "structure": {"cell_ang": [[6.21, -4.975, 0.0], [6.21, 4.975, 0.0], [0.0, 0.0, 21.5]], "atoms_ang": ["Al 0.000 0.865 6.565", "N 0.000 -2.383 6.314", "Al 1.552 -1.792 7.029", "N 1.552 -4.875 7.105", "Al 1.552 -0.028 9.016", "N 1.552 -1.898 8.988", "Al 3.105 -2.476 9.835", "N 3.105 -4.375 9.835", "Al 3.105 0.011 11.628", "N 3.105 -1.887 11.628", "Al 4.669 -2.465 12.502", "N 4.670 -4.364 12.518", "Al 4.690 0.074 14.395", "N 4.689 -1.848 14.337", "Al 6.209 -2.519 15.171", "Al 3.105 0.864 6.566", "N 3.105 -2.383 6.314", "Al 4.657 -1.792 7.029", "N 4.657 -4.875 7.104", "Al 4.658 -0.029 9.018", "N 4.657 -1.899 8.987", "Al 6.209 -2.476 9.835", "N 6.209 -4.375 9.835", "Al 6.209 0.011 11.628", "N 6.209 -1.887 11.628", "Al 7.750 -2.465 12.502", "N 7.749 -4.364 12.518", "Al 7.729 0.074 14.395", "N 7.730 -1.848 14.337", "Al 9.293 -2.583 14.955", "N 9.319 -4.338 15.132", "Al 6.209 0.864 6.567", "N 6.209 -2.382 6.313", "Al 7.762 -1.792 7.029", "N 7.762 -4.875 7.104", "Al 7.761 -0.029 9.018", "N 7.762 -1.899 8.987", "Al 9.314 -2.476 9.835", "N 9.314 -4.375 9.835", "Al 9.314 0.011 11.628", "N 9.314 -1.887 11.628", "Al 10.869 -2.507 12.479", "N 10.866 -4.390 12.502", "Al 10.813 0.004 14.336", "N 10.836 -1.870 14.277", "Al 12.419 -2.453 15.076", "N 12.419 -4.247 15.157", "Al 9.314 0.864 6.566", "N 9.314 -2.383 6.314", "Al 10.867 -1.792 7.029", "N 10.866 -4.875 7.105", "Al 10.867 -0.028 9.016", "N 10.867 -1.898 8.988", "Al 12.419 -2.476 9.835", "N 12.419 -4.375 9.835", "Al 12.419 0.011 11.628", "N 12.419 -1.887 11.628", "Al 13.969 -2.507 12.479", "N 13.972 -4.390 12.502", "Al 14.026 0.004 14.336", "N 14.002 -1.870 14.277", "Al 15.546 -2.583 14.955", "N 15.519 -4.338 15.132", "Si 6.209 -4.618 16.315"]}}, "clean_slab_r2SCAN": {"slab_gap_eV": 3.51, "ionisation_energy_of_the_highest_filled_level_which_may_be_a_surface_state_eV": 5.92, "largest_move_from_the_crystal's_sites_ang": 0.91}, "rigid_opening_with_guests_r2SCAN": {"columns": ["opening_ang", "energy_J_per_m2", "traction_GPa", "gap_eV", "largest_moment_muB"], "rows": ["0 | 0.0 | -0.06 | 0.81 | 0.23", "0.25 | 0.519 | 34.2 | 0.9 | 0.23", "0.45 | 1.278 | 39.8 | 0.92 | 0.23", "0.65 | 2.059 | 37.5 | 0.9 | 0.24", "0.9 | 2.915 | 30.6 | 0.86 | 0.24", "1.4 | 4.067 | 16.2 | 0.83 | 0.24", "2.2 | 4.823 | 4.91 | 0.86 | 0.27", "apart | 5.168 | – | 0.64 | 0.31"]}, "rigid_opening_clean_r2SCAN": {"columns": ["opening_ang", "energy_J_per_m2", "traction_GPa", "gap_eV"], "rows": ["0 | 0.0 | 0.0 | 4.93", "0.25 | 0.578 | 38.1 | 4.64", "0.45 | 1.426 | 44.5 | 4.35", "0.65 | 2.302 | 42.3 | 4.01", "0.9 | 3.273 | 35.0 | 3.47", "1.4 | 4.626 | 19.7 | 2.49", "2.2 | 5.569 | 6.28 | 1.83", "apart | 6.005 | – | 1.73"]}, "notes_on_the_results": {"doubts": ["The clean slab's relaxation reaches its held middle, whose bonds changed by up to 1.4% and whose forces reach 0.5 eV/Å. So a thicker slab may give a lower work."]}, "run_times": ["r²SCAN relaxation of the crystal, in VASP (4 atoms): 196 s on 16 vCPUs (AMD EPYC).", "a search of cuts and their faces on the learned potential PET-MAD (16 atoms): 125 s on 16 vCPUs (AMD EPYC).", "r²SCAN relaxation of a slab, in VASP, 2 runs (16 atoms): 266 to 466 s each on 16 vCPUs (AMD EPYC).", "r²SCAN relaxation of a slab, from a shake, in VASP (16 atoms): 495 s on 16 vCPUs (AMD EPYC).", "a search of faces in a wider cell on the learned potential PET-MAD (64 atoms): 728 s on 16 vCPUs (AMD EPYC).", "r²SCAN relaxation of a slab, in VASP, 5 runs (64 atoms): 514 to 3,878 s each on 32 vCPUs (AMD EPYC).", "r²SCAN relaxation of a slab, from a shake, in VASP, 2 runs (64 atoms): 3,745 to 4,551 s each on 32 vCPUs (AMD EPYC, Intel Xeon).", "a search of a guest's sites on the learned potential PET-MAD (64 atoms): 491 s on 16 vCPUs (AMD EPYC).", "r²SCAN single point of the closed cell, in VASP, 5 runs (64 atoms): 88 to 1,020 s each on 32 vCPUs (AMD EPYC, Intel Xeon).", "r²SCAN single point of a slab, in VASP, 6 runs (64 atoms): 296 to 5,095 s each on 32 vCPUs (AMD EPYC, Intel Xeon).", "r²SCAN single point of a partly opened cut, in VASP, 12 runs (64 atoms): 334 to 3,218 s each on 32 vCPUs (AMD EPYC, Intel Xeon).", "PBEsol relaxation of the crystal, in VASP (4 atoms): 38 s on 16 vCPUs (AMD EPYC).", "PBEsol single point of the closed cell, in VASP, 2 runs (64 atoms): 258 to 791 s each on 32 vCPUs (AMD EPYC).", "PBEsol single point of a slab, in VASP, 4 runs (64 atoms): 474 to 1,782 s each on 32 vCPUs (AMD EPYC).", "PBEsol single point of a partly opened cut, in VASP, 2 runs (64 atoms): 343 to 748 s each on 32 vCPUs (Intel Xeon).", "r²SCAN+rVV10 single point of the closed cell, in VASP, 2 runs (64 atoms): 637 to 1,417 s each on 32 vCPUs (AMD EPYC).", "r²SCAN+rVV10 single point of a slab, in VASP, 4 runs (64 atoms): 865 to 3,088 s each on 32 vCPUs (AMD EPYC, Intel Xeon).", "r²SCAN+rVV10 single point of a partly opened cut, in VASP, 2 runs (64 atoms): 528 to 1,376 s each on 32 vCPUs (AMD EPYC).", "HSE06 single point of the closed cell, in VASP, 2 runs (64 atoms): 988 to 1,667 s each on 32 vCPUs (AMD EPYC).", "HSE06 single point of a slab, in VASP, 2 runs (64 atoms): 2,573 to 3,183 s each on 32 vCPUs (AMD EPYC).", "r²SCAN relaxation of the crystal with its guest, in VASP, 2 runs (64 atoms): 1,004 to 1,501 s each on 32 vCPUs (AMD EPYC).", "r²SCAN relaxation of the crystal with its guest, from a shake, in VASP (64 atoms): 2,660 s on 32 vCPUs (AMD EPYC)."]}